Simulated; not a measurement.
{"material": "Ibam Ba₂ZnSb₂(010) on P6₃mc CdSe(11-20)", "family": "junctions of semiconductors and insulators", "design": {"substrate": "CdSe", "film": "Ba2ZnSb2", "fit": 1}, "method": "One abrupt interface between two stoichiometric slabs in vacuum, at 0 K, with the film strained to the substrate. Indices are on the axes of each space group's standard setting. Each crystal was relaxed beforehand in r²SCAN+rVV10 in VASP. The learned potential PET-MAD ranked its faces and endings, and with D3 chose the arrangement, and but for magnetic metals and some other magnets set the film's thinning and inner displacements and each slab's far face, which DFT holds as they are. r²SCAN+rVV10 in our DFT code (PAW, 480 eV, dipole correction) relaxed up to 6 Å on each side of the interface, and the same atoms of each slab alone, for up to three pairs of endings. The values are those of the pair with the highest work of separation less the cost of its two cuts, which is the potential's less what the bare slabs gain in DFT. Band edges are those of the unstrained bulk crystals in HSE06, plus any spin–orbit shift from r²SCAN in VASP, lined up by the atoms' potentials in each slab's middle, and followed to the interface along any field there.", "check_against_measurements": {"summary": "The valence offsets were compared with published measurements on 103 pairs, whatever face was measured, and the conduction offsets on 40, many of them derived from measured gaps. They were 0.91 and 0.93 eV off (root mean square). Half of the valence offsets were within 0.38 eV, but 19 missed by over 1 eV, and the worst by 3.9 eV. Sorted afterwards, those with a face that is said to be made neutral by a partly filled plane, or with a warning of a field, did no better than predicting no change, and those with a gap of over 6 eV were about 1.2 eV off. The work and the dipole are unchecked. About a fifth of the library was added after this comparison: most of its magnets, ordered alloys and semimetals, every crystal of over 24 atoms, and those with Pr, Nd or a noble gas.", "properties": {"valence offset": {"bar": "missed, with a mean error in a change of 0.92 eV, against a bar of 0.35 and 1.76 for predicting no change", "least_change_taken_as_resolved": "0.95 eV"}, "conduction offset": {"bar": "missed, with a mean error in a change of 0.70 eV, against a bar of 0.35 and 1.42 for predicting no change", "least_change_taken_as_resolved": "0.95 eV"}}}, "known_limit": "Our DFT code often warns that a k-mesh, which is shifted off Γ, lacks the crystal's symmetry. For 107 bulk crystals with that warning, the HSE06 gaps were within 0.1 eV of VASP's. Its effect on the slabs is untested.", "warnings": ["Nothing tests how far the two crystals would react in time, or whether this interface could be grown. Other faces, endings or oxygen contents can give very different values."], "substrate": {"formula": "CdSe", "space_group": "P6_3mc", "lattice_lengths_A": [4.328, 4.328, 7.049], "face": "(11-20)", "cells_in_the_ending": 1, "outer_planes_before_relaxing": "Cd₂Se₂, Cd₂Se₂ at 2.2 Å", "on_the_relaxed_bare_face": "each element's outermost atom lies at a depth of 0.0 Å for Se and 0.7 Å for Cd", "hse06_gap_eV": 1.46, "r2scan_rvv10_gap_without_spin_orbit_coupling_eV": 1.08, "spin_orbit_coupling_included": true, "bare_ionisation_energy_eV": 6.15, "bare_electron_affinity_eV": 4.69}, "film": {"formula": "Ba2ZnSb2", "space_group": "Ibam", "lattice_lengths_A": [7.205, 14.174, 6.968], "face": "(010)", "cells_in_the_ending": 1, "outer_planes_before_relaxing": "Ba₂, Sb₂ at 0.4 Å, Zn₂ at 1.9 Å", "on_the_relaxed_bare_face": "each element's outermost atom lies at a depth of 0.0 Å for Ba, 0.3 Å for Sb and 1.8 Å for Zn", "note": "The lattice lengths are the unstrained crystal's, and the bare levels the strained film's.", "hse06_gap_eV": 0.62, "r2scan_rvv10_gap_without_spin_orbit_coupling_eV": 0.56, "spin_orbit_coupling_included": true, "bare_ionisation_energy_eV": 3.12, "bare_electron_affinity_eV": 2.5}, "fit": "1 cell of Ba₂ZnSb₂(010) on 1 of CdSe(11-20), with [001] along [0001], in 52.8 Å² and 84 atoms; the film is strained by +4.1% and +1.1% in the plane and −1.1% along its normal", "values": {"valence_offset_eV": 0.6, "conduction_offset_eV": -0.24, "work_of_separation_J_per_m2": 0.81, "shortest_distance_across_A": 2.92, "interface_dipole_eV": -2.43, "alignment": "straddling (type I), with the lower conduction edge in Ba₂ZnSb₂ and the higher valence edge in Ba₂ZnSb₂"}, "standard_errors": {}, "definitions": {"valence_offset_eV": "The film's valence edge less the substrate's.", "conduction_offset_eV": "The film's conduction edge less the substrate's.", "work_of_separation_J_per_m2": "The energy to part the interface into two relaxed slabs, with the film still strained.", "shortest_distance_across_A": "The shortest distance between an atom of the substrate and one of the film.", "interface_dipole_eV": "How far joining raises the film's levels against the substrate's, from where a common vacuum level puts them."}, "search": ["the learned potential PET-MAD, with D3's dispersion, relaxed 32 placings, and has a work of separation of 0.82 J/m² for this one", "CdSe ends, before relaxing and in one cell of its face, in Cd₂Se₂, Cd₂Se₂ at 2.2 Å", "Ba₂ZnSb₂ ends, before relaxing and in one cell of its face, in Ba₂, Sb₂ at 0.4 Å, Zn₂ at 1.9 Å"], "other_endings": [], "bonding": "shortest distance across 2.92 Å (Sb–Cd, the film's atom first); contacts within 1.17 times their covalent radii and 0.7 Å of both atoms' shortest: Sb–Cd 3.8 per nm² at 2.92 Å, Ba–Se 3.8 per nm² at 3.07 Å", "structure": {"cell_A": [[7.049, 0.0, 0.0], [0.0, 7.497, 0.0], [0.0, 0.0, 64.0]], "symbols": "Cd Cd Se Se Cd Cd Se Se Cd Cd Se Se Cd Cd Se Se Cd Cd Se Se Cd Cd Se Se Cd Cd Se Se Cd Cd Se Se Cd Cd Se Se Cd Cd Se Se Cd Cd Se Se Ba Ba Sb Sb Zn Zn Sb Sb Ba Ba Ba Ba Sb Sb Zn Zn Sb Sb Ba Ba Ba Ba Sb Sb Zn Zn Sb Sb Ba Ba Ba Ba Sb Sb Zn Zn Sb Sb Ba Ba", "substrate_atoms": 44, "positions_from_the_learned_potential_A": [[6.67, 4.56, 8.16], [3.14, 2.93, 8.16], [4.26, 5.13, 7.46], [0.74, 2.36, 7.46], [7.03, 1.24, 9.7], [3.5, 6.25, 9.7], [4.35, 1.27, 9.8], [0.82, 6.22, 9.8], [7.02, 4.98, 11.98], [3.49, 2.51, 11.98], [4.36, 5.01, 11.91], [0.84, 2.48, 11.91], [7.05, 1.25, 14.1], [3.52, 6.25, 14.1], [4.39, 1.25, 14.1], [0.87, 6.25, 14.1], [7.05, 5.0, 16.26], [3.52, 2.5, 16.26], [4.39, 5.0, 16.26], [0.87, 2.5, 16.26], [7.05, 1.25, 18.43], [3.52, 6.25, 18.43], [4.39, 1.25, 18.43], [0.87, 6.25, 18.43], [7.05, 5.0, 20.59], [3.52, 2.5, 20.59], [4.39, 5.0, 20.59], [0.87, 2.5, 20.59], [7.05, 1.25, 22.76], [3.52, 6.25, 22.76], [4.39, 1.25, 22.76], [0.87, 6.25, 22.76], [0.05, 5.01, 24.96], [3.57, 2.49, 24.95], [4.44, 4.99, 24.87], [0.92, 2.51, 24.86], [0.0, 1.19, 26.94], [3.53, 6.3, 26.94], [4.42, 1.28, 27.16], [0.9, 6.22, 27.16], [0.1, 4.89, 29.36], [3.63, 2.6, 29.36], [4.51, 5.06, 29.02], [0.99, 2.43, 29.03], [0.34, 5.32, 56.54], [3.86, 2.13, 56.54], [3.86, 5.98, 56.23], [0.34, 1.49, 56.23], [2.1, 7.48, 54.67], [5.62, 7.48, 54.66], [3.86, 1.49, 53.16], [0.34, 5.96, 53.16], [0.34, 2.23, 52.78], [3.86, 5.22, 52.79], [3.86, 1.47, 49.61], [0.33, 5.97, 49.61], [0.33, 2.24, 49.27], [3.86, 5.2, 49.27], [5.62, 3.72, 47.71], [2.09, 3.72, 47.71], [0.33, 5.2, 46.15], [3.86, 2.24, 46.15], [3.86, 5.97, 45.82], [0.34, 1.48, 45.81], [0.33, 5.22, 42.6], [3.86, 2.23, 42.6], [3.86, 5.99, 42.26], [0.33, 1.45, 42.26], [2.1, 7.47, 40.7], [5.62, 7.47, 40.7], [3.86, 1.45, 39.15], [0.33, 5.99, 39.14], [0.33, 2.22, 38.81], [3.86, 5.22, 38.81], [3.86, 1.49, 35.64], [0.34, 5.97, 35.64], [0.34, 2.26, 35.26], [3.86, 5.2, 35.26], [5.61, 3.74, 33.69], [2.09, 3.72, 33.68], [0.34, 5.31, 32.23], [3.87, 2.16, 32.23], [3.8, 6.02, 31.85], [0.28, 1.44, 31.85]], "relaxed_positions_A": [[6.67, 4.56, 8.16], [3.14, 2.93, 8.16], [4.26, 5.13, 7.46], [0.74, 2.36, 7.46], [7.03, 1.24, 9.7], [3.5, 6.25, 9.7], [4.35, 1.27, 9.8], [0.82, 6.22, 9.8], [7.02, 4.98, 11.98], [3.49, 2.51, 11.98], [4.36, 5.01, 11.91], [0.84, 2.48, 11.91], [7.05, 1.25, 14.1], [3.52, 6.25, 14.1], [4.39, 1.25, 14.1], [0.87, 6.25, 14.1], [7.05, 5.0, 16.26], [3.52, 2.5, 16.26], [4.39, 5.0, 16.26], [0.87, 2.5, 16.26], [7.05, 1.25, 18.43], [3.52, 6.25, 18.43], [4.39, 1.25, 18.43], [0.87, 6.25, 18.43], [7.05, 5.0, 20.59], [3.52, 2.5, 20.59], [4.39, 5.0, 20.59], [0.87, 2.5, 20.59], [7.05, 1.25, 22.76], [3.52, 6.25, 22.76], [4.39, 1.25, 22.76], [0.87, 6.25, 22.76], [0.05, 5.01, 24.96], [3.57, 2.49, 24.96], [4.44, 4.99, 24.86], [0.92, 2.51, 24.86], [0.0, 1.18, 26.92], [3.53, 6.32, 26.92], [4.43, 1.29, 27.16], [0.9, 6.2, 27.16], [0.09, 4.86, 29.36], [3.62, 2.63, 29.36], [4.52, 5.07, 29.01], [1.0, 2.42, 29.01], [0.34, 5.33, 56.57], [3.87, 2.14, 56.58], [3.87, 5.98, 56.26], [0.34, 1.49, 56.26], [2.1, 7.49, 54.7], [5.63, 7.48, 54.7], [3.87, 1.5, 53.19], [0.35, 5.97, 53.2], [0.34, 2.24, 52.82], [3.87, 5.22, 52.82], [3.86, 1.48, 49.65], [0.34, 5.98, 49.65], [0.34, 2.25, 49.31], [3.86, 5.21, 49.31], [5.63, 3.73, 47.75], [2.1, 3.73, 47.75], [0.34, 5.21, 46.19], [3.86, 2.25, 46.19], [3.86, 5.98, 45.85], [0.34, 1.48, 45.85], [0.34, 5.23, 42.64], [3.86, 2.23, 42.64], [3.86, 5.99, 42.3], [0.34, 1.46, 42.3], [2.1, 7.47, 40.74], [5.62, 7.48, 40.74], [3.86, 1.46, 39.18], [0.34, 6.0, 39.18], [0.34, 2.23, 38.85], [3.86, 5.23, 38.84], [3.86, 1.52, 35.64], [0.33, 5.94, 35.64], [0.33, 2.26, 35.28], [3.86, 5.21, 35.29], [5.61, 3.74, 33.7], [2.09, 3.73, 33.7], [0.34, 5.31, 32.23], [3.87, 2.17, 32.22], [3.81, 6.0, 31.85], [0.28, 1.48, 31.84]], "largest_force_eV_per_A": 0.015}, "run_times": ["structure search with the learned potential PET-MAD and D3 (84 atoms): 167 s on 16 vCPUs (AMD EPYC).", "r²SCAN+rVV10 potentials and edges of a bulk crystal in our DFT code, 2 runs (4 to 10 atoms): 6 to 10 s each on 16 vCPUs (AMD EPYC).", "HSE06 band edges of a bulk crystal in our DFT code, 2 runs (4 to 10 atoms): 20 to 26 s each on 16 vCPUs (AMD EPYC, Intel Xeon).", "r²SCAN+rVV10 relaxation of a slab in our DFT code, 3 runs (40 to 84 atoms): 35 to 130 s each on 16 vCPUs (AMD EPYC, Intel Xeon).", "r²SCAN+rVV10 single point of a slab in our DFT code, 3 runs (40 to 84 atoms): 45 to 234 s each on 16 vCPUs (AMD EPYC)."]}